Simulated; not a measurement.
{"formula": "K3CmO3", "space_group": "Imma", "property": "Bader charges", "method": {"name": "r²SCAN, with Bader's analysis of the density", "program": "our DFT code", "known_error": "In our tests on over 100 crystals, our DFT code's and VASP's mean charges of an element differed by 0.01 e in the median, and by about 0.3 e at most, in perchlorates, where our DFT code's match a calculation with all the electrons."}, "notes": ["Sites are numbered by element in the order of the structure's list, and are given only where an element's atoms differ by 0.05 e or more.", "A Bader charge is not an oxidation state: in a salt it's usually smaller, and in an alloy it also counts how the atoms share the space.", "Our own script averages the atoms' charges, and gives any maximum of the density on a bond between two like atoms of a non-metal or metalloid to those atoms.", "The values leave out spin–orbit coupling.", "The remaining notes are on the crystal's structure and ground state.", "Nearly all the compounds of Cm from which the hull is built are copies of like elements' compounds, so a missing competing phase is likelier than usual.", "The ground state's two gaps alone don't show whether spin–orbit coupling has inverted the bands.", "With spin–orbit coupling a gap in r²SCAN is usually too narrow, unless the bands are inverted, so it needn't be nearer the real one than the gap without.", "r²SCAN can choose the wrong magnetic order, or give one to a crystal that really has none."], "values": {"mean_charges_e": {"K": 0.79, "Cm": 1.89, "O": -1.42}, "charges_of_unlike_sites_e": {"O1": -1.38, "O2": -1.44}, "mean_basin_volumes_Å3": {"K": 21.7, "Cm": 21.9, "O": 18.6}}, "structure": {"cell": {"a": 7.007, "b": 7.542, "c": 11.043}, "sites": [["K", "4e", 0, 0.25, 0.22], ["K", "8f", 0.2513, 0, 0], ["Cm", "4e", 0, 0.25, 0.7834], ["O", "4e", 0, 0.25, 0.9777], ["O", "8g", 0.25, 0.5437, 0.25]], "relaxed_in": "r²SCAN", "starting_structure": "a guess, made by putting other elements into another crystal's structure, with its cell estimated from like compounds, by learned potentials and a fit to DFT's volumes"}, "ground_state": {"method": "r²SCAN", "program": "our DFT code", "energy_above_hull_meV_per_atom": 27, "magnetic_order": "antiferromagnetic"}, "notes_on_the_results": {"notes": ["The basins leave out 2% of the cell, where the density is under 0.001 electrons per bohr³.", "The remaining notes are on the crystal's structure and ground state.", "At its size, the gap in r²SCAN is typically 20 to 40% too narrow, by our tests, and can be under half the real one."]}, "run_times": {"this_property": ["Our DFT code, r²SCAN single point with Bader charges (14 atoms, 144 k-points, spin-polarised): 73 s on 16 vCPUs (Intel Xeon)."]}}